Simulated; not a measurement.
{"series": "Ordered monolayers: R = pentafluorophenyl; bare W(110); 4.04 molecules per nm²", "what_changes": "the head", "about": "These values are gathered from the members' own records, and the series may have further members that aren't given here. A pair of members is compared in the methods that have both. The methods disagree on it if two put it in opposite orders, each by more than any stated margin, and it's otherwise too close to tell if one is within that margin. Signs are counted likewise. A percentage is null where the mean size is within the margin. Agreement between methods doesn't show that they're right.", "quantities": [{"quantity": "the energy of the equation, per molecule, in eV", "methods_and_checks": ["Plane-wave PAW DFT in VASP 6.6.1, at 0 K with no vibrations. rev-vdW-DF2 relaxed the structures, and r²SCAN+rVV10, optB88-vdW and BEEF-vdW are single points on those. These calculations missed our marks against measured monolayers, as their changes of work function are off by 69 to 87%, mostly too negative, and their energies are unchecked. A second, harder search of 55 random layers found a packing over 0.1 eV lower for 3 of them, by up to 0.3 eV (16%). It moved their changes of work function, which depend strongly on the packing, by about 0.14 eV (12%) on average, and by up to 1.6 eV."], "members": [{"member": "R–COOH → RCOO* + ½ H₂", "rev-vdW-DF2": -2.65, "r²SCAN+rVV10": -2.88, "optB88-vdW": -2.92, "BEEF-vdW": -2.29}, {"member": "R–PO(OH)₂ → RPO₃H* + ½ H₂", "rev-vdW-DF2": -3.13, "r²SCAN+rVV10": -3.44, "optB88-vdW": -3.4, "BEEF-vdW": -2.53}, {"member": "R–SH → RS* + ½ H₂", "rev-vdW-DF2": -2.58, "r²SCAN+rVV10": -2.88, "optB88-vdW": -2.69, "BEEF-vdW": -2.31}], "agreement": {"margin": 0.1, "all methods": {"on_each_member's_sign": {"agree": 3, "disagree": 0}, "on_each_pair's_order": {"agree": 2, "disagree": 0, "too_close_to_tell": 1}}, "r²SCAN+rVV10 against rev-vdW-DF2": {"on_each_member's_sign": {"agree": 3, "disagree": 0}, "on_each_pair's_order": {"agree": 2, "disagree": 0, "too_close_to_tell": 1}, "mean_difference": -0.28, "mean_absolute_difference_as_percent_of_the_mean_size": 10.0, "mean_absolute_difference_in_changes_between_members_as_percent_of_their_mean_size": 14.5}, "optB88-vdW against rev-vdW-DF2": {"on_each_member's_sign": {"agree": 3, "disagree": 0}, "on_each_pair's_order": {"agree": 2, "disagree": 0, "too_close_to_tell": 1}, "mean_difference": -0.217, "mean_absolute_difference_as_percent_of_the_mean_size": 7.8, "mean_absolute_difference_in_changes_between_members_as_percent_of_their_mean_size": 29.1}, "BEEF-vdW against rev-vdW-DF2": {"on_each_member's_sign": {"agree": 3, "disagree": 0}, "on_each_pair's_order": {"agree": 2, "disagree": 0, "too_close_to_tell": 1}, "mean_difference": 0.41, "mean_absolute_difference_as_percent_of_the_mean_size": 14.7, "mean_absolute_difference_in_changes_between_members_as_percent_of_their_mean_size": 60.0}}}, {"quantity": "the change of work function, in eV", "methods_and_checks": ["Plane-wave PAW DFT in VASP 6.6.1, at 0 K with no vibrations. rev-vdW-DF2 relaxed the structures, and r²SCAN+rVV10, optB88-vdW and BEEF-vdW are single points on those. These calculations missed our marks against measured monolayers, as their changes of work function are off by 69 to 87%, mostly too negative, and their energies are unchecked. A second, harder search of 55 random layers found a packing over 0.1 eV lower for 3 of them, by up to 0.3 eV (16%). It moved their changes of work function, which depend strongly on the packing, by about 0.14 eV (12%) on average, and by up to 1.6 eV."], "members": [{"member": "R–COOH → RCOO* + ½ H₂", "rev-vdW-DF2": -0.07, "r²SCAN+rVV10": -0.26, "optB88-vdW": 0.02, "BEEF-vdW": 0.08}, {"member": "R–PO(OH)₂ → RPO₃H* + ½ H₂", "rev-vdW-DF2": -1.12, "r²SCAN+rVV10": -1.32, "optB88-vdW": -1.07, "BEEF-vdW": -0.98}, {"member": "R–SH → RS* + ½ H₂", "rev-vdW-DF2": -0.05, "r²SCAN+rVV10": -0.21, "optB88-vdW": 0.02, "BEEF-vdW": 0.11}], "agreement": {"margin": 0.3, "all methods": {"on_each_member's_sign": {"agree": 1, "disagree": 0, "too_close_to_tell": 2}, "on_each_pair's_order": {"agree": 2, "disagree": 0, "too_close_to_tell": 1}}, "r²SCAN+rVV10 against rev-vdW-DF2": {"on_each_member's_sign": {"agree": 1, "disagree": 0, "too_close_to_tell": 2}, "on_each_pair's_order": {"agree": 2, "disagree": 0, "too_close_to_tell": 1}, "mean_difference": -0.183, "mean_absolute_difference_as_percent_of_the_mean_size": 44.4, "mean_absolute_difference_in_changes_between_members_as_percent_of_their_mean_size": 3.7}, "optB88-vdW against rev-vdW-DF2": {"on_each_member's_sign": {"agree": 1, "disagree": 0, "too_close_to_tell": 2}, "on_each_pair's_order": {"agree": 2, "disagree": 0, "too_close_to_tell": 1}, "mean_difference": 0.07, "mean_absolute_difference_as_percent_of_the_mean_size": 16.9, "mean_absolute_difference_in_changes_between_members_as_percent_of_their_mean_size": 3.7}, "BEEF-vdW against rev-vdW-DF2": {"on_each_member's_sign": {"agree": 1, "disagree": 0, "too_close_to_tell": 2}, "on_each_pair's_order": {"agree": 2, "disagree": 0, "too_close_to_tell": 1}, "mean_difference": 0.15, "mean_absolute_difference_as_percent_of_the_mean_size": 36.3, "mean_absolute_difference_in_changes_between_members_as_percent_of_their_mean_size": 1.9}}}]}